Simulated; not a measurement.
{"material": "F-43m AlAs(110) on I-42d AgAlTe₂(101)", "family": "junctions of semiconductors and insulators", "design": {"substrate": "AgAlTe2", "film": "AlAs", "fit": 1}, "method": "One abrupt interface between two stoichiometric slabs in vacuum, at 0 K, with the film strained to the substrate. Indices are on the axes of each space group's standard setting. Each crystal was relaxed beforehand in r²SCAN+rVV10 in VASP. The learned potential PET-MAD ranked its faces and endings, and with D3 chose the arrangement, and but for magnetic metals and some other magnets set the film's thinning and inner displacements and each slab's far face, which DFT holds as they are. r²SCAN+rVV10 in our DFT code (PAW, 480 eV, dipole correction) relaxed up to 6 Å on each side of the interface, and the same atoms of each slab alone, for up to three pairs of endings. The values are those of the pair with the highest work of separation less the cost of its two cuts, which is the potential's less what the bare slabs gain in DFT. Band edges are those of the unstrained bulk crystals in HSE06, plus any spin–orbit shift from r²SCAN in VASP, lined up by the atoms' potentials in each slab's middle, and followed to the interface along any field there.", "check_against_measurements": {"summary": "The valence offsets were compared with published measurements on 103 pairs, whatever face was measured, and the conduction offsets on 40, many of them derived from measured gaps. They were 0.91 and 0.93 eV off (root mean square). Half of the valence offsets were within 0.38 eV, but 19 missed by over 1 eV, and the worst by 3.9 eV. Sorted afterwards, those with a face that is said to be made neutral by a partly filled plane, or with a warning of a field, did no better than predicting no change, and those with a gap of over 6 eV were about 1.2 eV off. The work and the dipole are unchecked. About a fifth of the library was added after this comparison: most of its magnets, ordered alloys and semimetals, every crystal of over 24 atoms, and those with Pr, Nd or a noble gas.", "properties": {"valence offset": {"bar": "missed, with a mean error in a change of 0.92 eV, against a bar of 0.35 and 1.76 for predicting no change", "least_change_taken_as_resolved": "0.95 eV"}, "conduction offset": {"bar": "missed, with a mean error in a change of 0.70 eV, against a bar of 0.35 and 1.42 for predicting no change", "least_change_taken_as_resolved": "0.95 eV"}}}, "known_limit": "Our DFT code often warns that a k-mesh, which is shifted off Γ, lacks the crystal's symmetry. For 107 bulk crystals with that warning, the HSE06 gaps were within 0.1 eV of VASP's. Its effect on the slabs is untested.", "warnings": ["Nothing tests how far the two crystals would react in time, or whether this interface could be grown. Other faces, endings or oxygen contents can give very different values."], "caution": "Some of these results are doubtful; see the notes after them.", "substrate": {"formula": "AgAlTe2", "space_group": "I-42d", "lattice_lengths_A": [6.338, 6.338, 12.03], "face": "(101)", "cells_in_the_ending": 1, "outer_planes_before_relaxing": "Te, Al at 0.6 Å, Te at 1.3 Å, Al at 2.0 Å", "on_the_relaxed_bare_face": "each element's outermost atom lies at a depth of 0.0 Å for Te, 1.3 Å for Al and 3.2 Å for Ag", "hse06_gap_eV": 1.96, "r2scan_rvv10_gap_without_spin_orbit_coupling_eV": 1.71, "spin_orbit_coupling_included": true, "bare_ionisation_energy_eV": 5.55, "bare_electron_affinity_eV": 3.59}, "film": {"formula": "AlAs", "space_group": "F-43m", "lattice_lengths_A": [5.667, 5.667, 5.667], "face": "(110)", "cells_in_the_ending": 1, "outer_planes_before_relaxing": "AlAs, AlAs at 2.0 Å", "on_the_relaxed_bare_face": "each element's outermost atom lies at a depth of 0.0 Å for As and 0.7 Å for Al", "note": "The lattice lengths are the unstrained crystal's, and the bare levels the strained film's.", "hse06_gap_eV": 1.98, "r2scan_rvv10_gap_without_spin_orbit_coupling_eV": 1.76, "spin_orbit_coupling_included": true, "bare_ionisation_energy_eV": 5.64, "bare_electron_affinity_eV": 3.66}, "fit": "6 cells of AlAs(110) on 3 of AgAlTe₂(101), with [1-14] along [1-3-1], in 129.3 Å² and 204 atoms; the film is strained by −2.1% and −3.1% in the plane and +1.6% along its normal", "values": {"valence_offset_eV": -0.04, "conduction_offset_eV": -0.02, "work_of_separation_J_per_m2": 0.61, "shortest_distance_across_A": 2.46, "interface_dipole_eV": 0.05, "alignment": "between types I and II, as the two conduction edges are nearly level"}, "standard_errors": {}, "definitions": {"valence_offset_eV": "The film's valence edge less the substrate's.", "conduction_offset_eV": "The film's conduction edge less the substrate's.", "work_of_separation_J_per_m2": "The energy to part the interface into two relaxed slabs, with the film still strained.", "shortest_distance_across_A": "The shortest distance between an atom of the substrate and one of the film.", "interface_dipole_eV": "How far joining raises the film's levels against the substrate's, from where a common vacuum level puts them."}, "search": ["the learned potential PET-MAD, with D3's dispersion, relaxed 64 placings of 2 pairs of endings, and has a work of separation of 0.59 J/m² for this one", "AgAlTe₂ ends, before relaxing and in one cell of its face, in Te, Al at 0.6 Å, Te at 1.3 Å, Al at 2.0 Å", "AlAs ends, before relaxing and in one cell of its face, in AlAs, AlAs at 2.0 Å"], "other_endings": ["in the same DFT with AgAlTe₂ ending in Ag, Te at 0.7 Å, Ag at 1.4 Å, Te at 2.2 Å, which ranks 0.25 J/m² behind: valence offset −0.17 eV, conduction offset −0.15 eV, dipole +0.03 eV and work of separation 0.36 J/m², with a bare ionisation energy of 5.44 eV for AgAlTe₂ and Al–Ag nearest across (its joined cell's furthest atom, of Ag, moved 1.55 Å; less sure, for a rearranged joined cell and a rearranged bare slab)"], "bonding": "shortest distance across 2.46 Å (As–Al, the film's atom first); contacts within 1.17 times their covalent radii and 0.7 Å of both atoms' shortest: As–Al 2.3 per nm² at 2.46–2.50 Å, Al–Al 0.8 per nm² at 2.55 Å, As–Te 0.8 per nm² at 2.60 Å, Al–Te 3.9 per nm² at 2.62–2.89 Å", "structure": {"cell_A": [[9.507, 6.799, 0.0], [-9.507, 6.799, 0.0], [0.0, 0.0, 53.76]], "symbols": "Ag Te Ag Te Al Te Al Te Ag Te Ag Te Al Te Al Te Ag Te Ag Te Al Te Al Te Ag Te Ag Te Al Te Al Te Ag Te Ag Te Al Te Al Te Ag Te Ag Te Al Te Al Te Ag Te Ag Te Al Te Al Te Ag Te Ag Te Al Te Al Te Ag Te Ag Te Al Te Al Te Ag Te Ag Te Al Te Al Te Ag Te Ag Te Al Te Al Te Ag Te Ag Te Al Te Al Te Al As Al As Al As Al As Al As Al As Al As Al As Al As Al As Al As Al As Al As Al As Al As Al As Al As Al As Al As Al As Al As Al As Al As Al As Al As Al As Al As Al As Al As Al As Al As Al As Al As Al As Al As Al As Al As Al As Al As Al As Al As Al As Al As Al As Al As Al As Al As Al As Al As Al As Al As Al As Al As Al As", "substrate_atoms": 96, "positions_from_the_learned_potential_A": [[2.93, 9.22, 8.0], [0.95, 10.72, 7.18], [-6.72, 5.28, 8.65], [-1.42, 7.9, 9.11], [0.09, 10.06, 9.53], [-4.58, 5.29, 10.35], [3.18, 7.41, 11.03], [1.59, 9.4, 11.6], [-6.34, 4.73, 12.43], [-1.71, 6.8, 13.13], [-0.0, 8.87, 13.83], [-4.75, 4.2, 14.65], [-0.0, 13.01, 15.24], [1.71, 8.28, 15.94], [3.17, 10.35, 16.64], [1.58, 12.36, 17.23], [-0.0, 7.69, 18.04], [-1.71, 9.76, 18.74], [-0.0, 11.83, 19.44], [1.58, 7.16, 20.26], [3.17, 9.17, 20.84], [1.71, 11.24, 21.54], [-6.34, 6.51, 22.25], [-1.58, 8.51, 22.83], [-0.12, 10.72, 23.52], [-4.82, 5.98, 24.35], [2.99, 8.14, 24.86], [1.49, 10.23, 25.77], [-6.2, 5.14, 26.41], [-1.43, 7.97, 27.23], [1.02, 8.85, 27.92], [-4.34, 4.75, 28.17], [-3.41, 9.22, 8.0], [4.12, 3.92, 7.18], [5.96, 5.28, 8.65], [-7.76, 7.9, 9.11], [3.26, 3.26, 9.53], [-1.41, 12.09, 10.35], [-3.15, 7.41, 11.03], [-4.74, 9.4, 11.6], [6.34, 4.73, 12.43], [-8.05, 6.8, 13.13], [-6.34, 8.87, 13.83], [-1.58, 11.0, 14.65], [3.17, 6.21, 15.24], [-4.62, 8.28, 15.94], [-3.17, 10.35, 16.64], [4.75, 5.56, 17.23], [-6.34, 7.69, 18.04], [1.46, 2.96, 18.74], [3.17, 5.03, 19.44], [-4.75, 7.16, 20.26], [-3.17, 9.17, 20.84], [4.88, 4.44, 21.54], [6.34, 6.51, 22.25], [1.58, 1.72, 22.83], [3.13, 3.86, 23.64], [7.69, 5.84, 24.45], [-3.35, 8.3, 25.03], [4.32, 3.3, 26.13], [5.89, 5.5, 26.43], [-7.9, 6.94, 27.48], [-6.24, 8.81, 28.33], [-2.77, 11.15, 28.66], [-0.24, 2.42, 8.0], [-2.22, 3.92, 7.18], [-0.38, 5.28, 8.65], [4.92, 7.9, 9.11], [-3.08, 3.26, 9.53], [1.76, 5.29, 10.35], [0.02, 0.61, 11.03], [-1.57, 2.61, 11.6], [-0.0, 4.73, 12.43], [4.62, 6.8, 13.13], [6.34, 8.87, 13.83], [1.58, 4.2, 14.65], [-3.17, 6.21, 15.24], [-1.46, 1.48, 15.94], [-0.0, 3.55, 16.64], [-1.58, 5.56, 17.23], [6.34, 7.69, 18.04], [4.62, 9.76, 18.74], [-3.17, 5.03, 19.44], [7.92, 7.16, 20.26], [-0.0, 2.37, 20.84], [-1.46, 4.44, 21.54], [-0.0, 6.51, 22.25], [4.75, 8.51, 22.83], [-3.07, 3.82, 23.78], [1.44, 6.0, 24.29], [0.0, 1.08, 25.12], [-1.14, 3.55, 25.88], [0.02, 5.8, 26.53], [5.2, 7.93, 26.55], [-2.59, 2.7, 27.87], [2.13, 6.45, 27.99], [3.98, 9.86, 45.86], [-4.62, 7.78, 46.58], [-5.26, 6.84, 44.4], [-4.5, 4.54, 44.26], [4.23, 10.21, 42.24], [-4.52, 7.91, 42.29], [-5.26, 6.83, 40.23], [-4.5, 4.54, 40.23], [4.24, 10.23, 38.19], [-4.5, 7.94, 38.19], [-5.26, 6.83, 36.16], [-4.5, 4.54, 36.16], [4.23, 10.27, 34.13], [-4.53, 7.91, 34.08], [-5.28, 6.82, 32.0], [-4.52, 4.53, 32.07], [4.13, 10.07, 30.15], [-4.53, 8.02, 29.96], [-2.36, 7.6, 45.86], [-1.45, 12.31, 46.58], [-2.09, 11.37, 44.4], [-1.33, 9.07, 44.26], [-2.11, 7.94, 42.24], [-1.35, 12.44, 42.29], [-2.1, 11.36, 40.23], [-1.33, 9.07, 40.23], [-2.1, 7.96, 38.19], [-1.33, 12.47, 38.19], [-2.1, 11.36, 36.16], [-1.33, 9.07, 36.16], [-2.11, 7.99, 34.07], [-1.25, 12.48, 34.18], [-2.01, 11.38, 32.19], [-1.42, 9.02, 31.9], [-2.12, 7.57, 29.89], [8.08, 5.95, 30.19], [0.81, 12.13, 45.86], [1.72, 3.25, 46.58], [1.08, 2.31, 44.4], [-7.67, 6.81, 44.26], [1.06, 12.48, 42.24], [1.82, 3.38, 42.29], [1.07, 2.3, 40.23], [-7.67, 6.8, 40.23], [1.07, 12.49, 38.19], [1.84, 3.4, 38.19], [1.07, 2.3, 36.16], [-7.67, 6.8, 36.16], [1.13, 12.48, 34.1], [1.82, 3.38, 34.09], [1.17, 2.26, 32.0], [-7.69, 6.73, 31.96], [0.98, 12.47, 29.89], [2.17, 3.41, 30.03], [3.98, 3.07, 45.86], [4.88, 7.78, 46.58], [4.25, 6.84, 44.4], [5.0, 4.54, 44.26], [4.23, 3.41, 42.24], [4.99, 7.91, 42.29], [4.24, 6.83, 40.23], [5.01, 4.54, 40.23], [4.24, 3.43, 38.19], [5.01, 7.94, 38.19], [4.24, 6.83, 36.16], [5.01, 4.54, 36.16], [4.22, 3.39, 34.19], [5.05, 8.01, 34.21], [4.22, 6.97, 32.2], [5.12, 4.72, 32.39], [4.62, 3.58, 30.4], [4.76, 7.77, 30.05], [7.15, 7.6, 45.86], [-1.45, 5.51, 46.58], [-2.09, 4.57, 44.4], [-1.33, 2.27, 44.26], [7.4, 7.94, 42.24], [-1.35, 5.64, 42.29], [-2.1, 4.56, 40.23], [-1.33, 2.27, 40.23], [7.41, 7.96, 38.19], [-1.33, 5.67, 38.19], [-2.1, 4.56, 36.16], [-1.33, 2.27, 36.16], [7.46, 7.97, 34.11], [-1.37, 5.69, 34.13], [-2.08, 4.55, 32.09], [-1.26, 2.27, 32.08], [7.11, 8.24, 30.08], [-1.36, 5.31, 29.94], [0.81, 5.33, 45.86], [1.72, 10.04, 46.58], [1.08, 9.11, 44.4], [1.84, 6.81, 44.26], [1.06, 5.68, 42.24], [1.82, 10.18, 42.29], [1.07, 9.1, 40.23], [1.84, 6.8, 40.23], [1.07, 5.7, 38.19], [1.84, 10.2, 38.19], [1.07, 9.1, 36.16], [1.84, 6.8, 36.16], [1.04, 5.68, 34.15], [1.82, 10.17, 34.08], [0.98, 9.05, 32.05], [1.81, 6.78, 32.15], [1.01, 5.56, 30.19], [1.67, 10.14, 29.93]], "relaxed_positions_A": [[2.93, 9.22, 8.0], [0.95, 10.72, 7.18], [-6.72, 5.28, 8.65], [-1.42, 7.9, 9.11], [0.09, 10.06, 9.53], [-4.58, 5.29, 10.35], [3.18, 7.41, 11.03], [1.59, 9.4, 11.6], [-6.34, 4.73, 12.43], [-1.71, 6.8, 13.13], [0.0, 8.87, 13.83], [-4.75, 4.2, 14.65], [0.0, 13.01, 15.24], [1.71, 8.28, 15.94], [3.17, 10.35, 16.64], [1.58, 12.36, 17.23], [0.0, 7.69, 18.04], [-1.71, 9.76, 18.74], [0.0, 11.83, 19.44], [1.58, 7.16, 20.26], [3.17, 9.17, 20.84], [1.71, 11.24, 21.54], [-6.34, 6.51, 22.25], [-1.58, 8.51, 22.83], [-0.12, 10.72, 23.49], [-4.82, 5.97, 24.34], [2.96, 8.15, 24.85], [1.48, 10.23, 25.77], [-6.2, 5.12, 26.4], [-1.42, 7.97, 27.22], [1.04, 8.84, 27.93], [-4.34, 4.75, 28.17], [-3.41, 9.22, 8.0], [4.12, 3.92, 7.18], [5.96, 5.28, 8.65], [-7.76, 7.9, 9.11], [3.26, 3.26, 9.53], [-1.41, 12.09, 10.35], [-3.15, 7.41, 11.03], [-4.74, 9.4, 11.6], [6.34, 4.73, 12.43], [-8.05, 6.8, 13.13], [-6.34, 8.87, 13.83], [-1.58, 11.0, 14.65], [3.17, 6.21, 15.24], [-4.62, 8.28, 15.94], [-3.17, 10.35, 16.64], [4.75, 5.56, 17.23], [-6.34, 7.69, 18.04], [1.46, 2.96, 18.74], [3.17, 5.03, 19.44], [-4.75, 7.16, 20.26], [-3.17, 9.17, 20.84], [4.88, 4.44, 21.54], [6.34, 6.51, 22.25], [1.58, 1.72, 22.83], [3.13, 3.87, 23.63], [7.69, 5.82, 24.44], [-3.37, 8.3, 25.03], [4.31, 3.3, 26.14], [5.89, 5.5, 26.44], [-7.9, 6.93, 27.47], [-6.26, 8.81, 28.33], [-2.75, 11.15, 28.66], [-0.24, 2.42, 8.0], [-2.22, 3.92, 7.18], [-0.38, 5.28, 8.65], [4.92, 7.9, 9.11], [-3.08, 3.26, 9.53], [1.76, 5.29, 10.35], [0.02, 0.61, 11.03], [-1.57, 2.61, 11.6], [0.0, 4.73, 12.43], [4.62, 6.8, 13.13], [6.34, 8.87, 13.83], [1.58, 4.2, 14.65], [-3.17, 6.21, 15.24], [-1.46, 1.48, 15.94], [0.0, 3.55, 16.64], [-1.58, 5.56, 17.23], [6.34, 7.69, 18.04], [4.62, 9.76, 18.74], [-3.17, 5.03, 19.44], [7.92, 7.16, 20.26], [0.0, 2.37, 20.84], [-1.46, 4.44, 21.54], [0.0, 6.51, 22.25], [4.75, 8.51, 22.83], [-3.06, 3.81, 23.79], [1.43, 5.99, 24.3], [-0.01, 1.07, 25.08], [-1.12, 3.53, 25.88], [0.02, 5.79, 26.56], [5.21, 7.95, 26.51], [-2.58, 2.69, 27.88], [2.16, 6.44, 28.0], [3.98, 9.87, 45.88], [-4.62, 7.78, 46.6], [-5.25, 6.84, 44.42], [-4.5, 4.54, 44.28], [4.23, 10.21, 42.26], [-4.52, 7.91, 42.31], [-5.26, 6.83, 40.25], [-4.5, 4.54, 40.25], [4.25, 10.23, 38.21], [-4.5, 7.94, 38.22], [-5.26, 6.83, 36.18], [-4.5, 4.54, 36.18], [4.24, 10.27, 34.14], [-4.53, 7.91, 34.09], [-5.28, 6.83, 32.0], [-4.52, 4.53, 32.07], [4.13, 10.05, 30.15], [-4.53, 8.02, 29.95], [-2.36, 7.6, 45.88], [-1.45, 12.31, 46.6], [-2.09, 11.38, 44.42], [-1.33, 9.08, 44.28], [-2.1, 7.95, 42.26], [-1.35, 12.45, 42.31], [-2.09, 11.36, 40.25], [-1.33, 9.07, 40.25], [-2.09, 7.97, 38.21], [-1.33, 12.47, 38.22], [-2.09, 11.36, 36.18], [-1.33, 9.07, 36.18], [-2.11, 7.99, 34.09], [-1.25, 12.49, 34.2], [-2.0, 11.38, 32.19], [-1.43, 9.01, 31.91], [-2.11, 7.58, 29.89], [8.1, 5.95, 30.2], [0.81, 12.13, 45.88], [1.72, 3.25, 46.6], [1.08, 2.31, 44.42], [-7.67, 6.81, 44.28], [1.07, 12.48, 42.26], [1.82, 3.38, 42.31], [1.08, 2.3, 40.25], [-7.67, 6.81, 40.25], [1.08, 12.5, 38.21], [1.84, 3.41, 38.22], [1.08, 2.3, 36.18], [-7.67, 6.81, 36.18], [1.14, 12.49, 34.12], [1.82, 3.38, 34.11], [1.17, 2.26, 32.01], [-7.69, 6.73, 31.97], [0.99, 12.46, 29.89], [2.16, 3.41, 30.03], [3.98, 3.07, 45.88], [4.89, 7.78, 46.6], [4.25, 6.84, 44.42], [5.01, 4.54, 44.28], [4.23, 3.41, 42.26], [4.99, 7.91, 42.31], [4.25, 6.83, 40.25], [5.01, 4.54, 40.25], [4.25, 3.43, 38.21], [5.01, 7.94, 38.22], [4.25, 6.83, 36.18], [5.01, 4.54, 36.18], [4.23, 3.4, 34.2], [5.05, 8.01, 34.22], [4.24, 6.99, 32.2], [5.12, 4.73, 32.4], [4.59, 3.58, 30.43], [4.76, 7.75, 30.04], [7.15, 7.6, 45.88], [-1.45, 5.52, 46.6], [-2.09, 4.58, 44.42], [-1.33, 2.28, 44.28], [7.4, 7.95, 42.26], [-1.35, 5.65, 42.31], [-2.09, 4.57, 40.25], [-1.33, 2.27, 40.25], [7.41, 7.97, 38.21], [-1.33, 5.67, 38.22], [-2.09, 4.57, 36.18], [-1.33, 2.27, 36.18], [7.46, 7.98, 34.13], [-1.37, 5.68, 34.14], [-2.07, 4.55, 32.09], [-1.27, 2.27, 32.1], [7.12, 8.23, 30.08], [-1.35, 5.31, 29.93], [0.81, 5.34, 45.88], [1.72, 10.05, 46.6], [1.08, 9.11, 44.42], [1.84, 6.81, 44.28], [1.07, 5.68, 42.26], [1.82, 10.18, 42.31], [1.08, 9.1, 40.25], [1.84, 6.81, 40.25], [1.08, 5.7, 38.21], [1.84, 10.21, 38.22], [1.08, 9.1, 36.18], [1.84, 6.81, 36.18], [1.03, 5.68, 34.17], [1.82, 10.17, 34.09], [0.98, 9.05, 32.06], [1.82, 6.78, 32.16], [1.01, 5.58, 30.2], [1.67, 10.13, 29.93]], "largest_force_eV_per_A": 0.023}, "notes_on_the_results": {"warnings": ["The joined cell has rearranged, moving an atom of Te in AgAlTe₂ by 1.9 Å, and another search could end elsewhere.", "The crystals have begun to react or mix, and the values include that. These atoms have lost at least half of their shortest bonds to their own crystal, and are bonded to the other: 1 Te of AgAlTe₂ (from Al to As)."]}, "run_times": ["structure search with the learned potential PET-MAD and D3 (204 atoms): 590 s on 16 vCPUs (AMD EPYC).", "r²SCAN+rVV10 potentials and edges of a bulk crystal in our DFT code, 2 runs (2 to 8 atoms): 4 to 5 s each on 16 vCPUs (AMD EPYC).", "HSE06 band edges of a bulk crystal in our DFT code, 2 runs (2 to 8 atoms): 6 to 17 s each on 16 vCPUs (AMD EPYC).", "r²SCAN+rVV10 relaxation of a slab in our DFT code, 5 runs (96 to 204 atoms): 81 to 1,063 s each on 16 vCPUs (AMD EPYC, Intel Xeon).", "r²SCAN+rVV10 single point of a slab in our DFT code, 5 runs (96 to 204 atoms): 60 to 274 s each on 16 vCPUs (AMD EPYC)."]}